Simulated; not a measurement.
{"series": "The size of Be on a site of In in crystals with a gap, at the charge -1", "what_changes": "the host", "about": "These values are gathered from the members' own records, and the series may have further members that aren't given here. A pair of members is compared in the methods that have both. The methods disagree on it if two put it in opposite orders, each by more than any stated margin, and it's otherwise too close to tell if one is within that margin. Signs are counted likewise. A percentage is null where the mean size is within the margin. Agreement between methods doesn't show that they're right.", "quantities": [{"quantity": "the relaxation volume with the Fermi level tied to the valence band's edge, in Å³", "methods_and_checks": ["Plane-wave PAW DFT, from supercells' stresses, with each method on its own lattice. Against measurements, and as a share of their mean size, HSE06 missed the volumes of 12 dopants in Si, Ge, GaAs and diamond by 20% on average, the pressure shifts of 16 levels in Si, Ge, GaAs and InP by 19%, and the traceless dipoles of 6 defects in Si and diamond by 26%, with every clear sign right. Most of those levels' shifts are largely the band's own. No other host was checked, and so no oxide or nitride."], "members": [{"member": "bixbyite In2O3", "HSE06": -5.7, "DD-r²SCAN": -5.7, "r²SCAN": -6.4}, {"member": "zinc-blende InP", "HSE06": -25.6, "DD-r²SCAN": -24.8, "r²SCAN": -25.5}], "agreement": {"margin": 0.7, "all methods": {"on_each_member's_sign": {"agree": 2, "disagree": 0}, "on_each_pair's_order": {"agree": 1, "disagree": 0}}, "DD-r²SCAN against HSE06": {"on_each_member's_sign": {"agree": 2, "disagree": 0}, "on_each_pair's_order": {"agree": 1, "disagree": 0}, "mean_difference": 0.4, "mean_absolute_difference_as_percent_of_the_mean_size": 2.6, "mean_absolute_difference_in_changes_between_members_as_percent_of_their_mean_size": 4.0}, "r²SCAN against HSE06": {"on_each_member's_sign": {"agree": 2, "disagree": 0}, "on_each_pair's_order": {"agree": 1, "disagree": 0}, "mean_difference": -0.3, "mean_absolute_difference_as_percent_of_the_mean_size": 2.6, "mean_absolute_difference_in_changes_between_members_as_percent_of_their_mean_size": 4.0}}}]}